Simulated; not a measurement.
{"reaction": "NbCl5 + SiH2 → Nb(SiH2Cl)Cl4", "what": "Insertion in the gas: SiH2 inserts into the Nb–Cl bond.", "about": "One reaction of two uncharged molecules in the gas. The first is a precursor for atomic layer or chemical vapour deposition, a fragment of one or the product of its earlier exchanges, and the other a co-reactant, etchant, by-product or radical that it may meet. Such reactions run where doses overlap, and are only analogues of those on a surface. The reaction was listed by rule, so the same pair may react faster in another way, and its molecules may never have been made. Each is taken as a monomer, though some, such as BH3 and many of Al's, dimerise. Formulas show which atoms are joined, and no multiple bonds.", "method": {"program": "PySCF 2.15.1, in Gaussian basis sets with density fitting. Elements beyond Kr have scalar-relativistic core potentials, and lighter ones no relativity.", "search": "The learned potential OrbMol-v2 searched each molecule's shapes, conformers and spins. It sought the path from random guesses with the bonds half made, and by drawing the free molecules together, and followed each saddle down on both sides. Isomers of one complex are taken to interconvert freely.", "structures": "The lowest few forms of each molecule and the lowest path's saddles were relaxed in ωB97X-D3(BJ), in def2-TZVP with def2-SVP on C and H. So were that path's intermediates, and the reactants' complex and the deepest one where the potential binds them by over 34 kJ/mol, in one whole spin. That functional also gave the harmonic vibrations (by finite differences), the dipoles, the Mayer bond orders and the Hirshfeld charges, whose free atoms are spherical, spin-restricted Hartree–Fock ones.", "energies": "Single points on those structures in def2-TZVPD, with no counterpoise correction. ωB97M-V is the main method, and each molecule has the spin that is lowest in it. Open shells are unrestricted, and so is a singlet saddle, pair's complex or molecule with a partly filled d shell, where ωB97X-D3(BJ) finds that lower. Those states were tested for stability only in that functional, from which the others start. The d⁰ molecules of Cr, Ru and Os were tested too, unless a doubt says otherwise, but are taken as open shells only where all four functionals prefer that by 8 kJ/mol or more, since exact exchange favours it. Other singlet molecules are restricted and untested. r²SCAN has no exact exchange, and usually puts barriers too low. Spin–orbit coupling is left out, but for the levels of free O, OH and halogen atoms, which are from separate first-order PBE0 runs in our DFT code.", "CCSD(T)": "On restricted Hartree–Fock orbitals with a frozen core, in def2-TZVPP, plus MP2's change on going to def2-QZVPP. It isn't extrapolated to a complete basis. Transition metals' outer s and p shells, and the d shells of Ga to Br and In to I, are correlated in these valence bases with no counterpoise correction, which overbinds their saddles and complexes (by up to 26 kJ/mol, or 39%, in a few tests in MP2).", "thermal_terms": "Ideal gases at 1 bar, of rigid rotors with unscaled harmonic vibrations, each in one conformer. The entropy of modes under about 100 cm⁻¹ is damped by Grimme's formula. All the methods share these terms.", "rates": "Transition-state theory from the free reactants over each saddle, with Eckart's tunnelling. That is in series with their meeting, as hard spheres 5 Å across, and with the products' parting, by detailed balance with such a meeting (or for a single product, with its falling apart at kT/h). They're forward rates, in the limit of high pressure, with any complex in a steady state. An error of 10 kJ/mol changes one eightfold at 300 °C. The shared entropies' error can be tenfold too, and isn't in the spread."}, "known_errors": ["Against measurements on small molecules, ωB97M-V missed three of our five marks. Its reaction enthalpies are off by 7 kJ/mol on average (8%) in 27 cases with no transition metal, which passed, and by 20 (24%) in 14 with one, which missed. Its 16 rates of abstraction are off threefold on average, which passed. Its 12 other rates are off twentyfold, and their changes between like cases by 106%, which missed. The worst are its only two of transition metals: Ti(NMe2)4 with NH3 is ten million times too slow, for no known reason, and Fe(CO)4 with H2, which changes spin, 20,000 times too fast. Its 20 activation energies are off by 7 kJ/mol (42%), which missed. In that order CCSD(T), which lacks that Ti case, is off by 6%, 16%, elevenfold, eightfold and 21%. Four more cases have no calculated rate. Nearly all the rates are of silanes and germanes, and none is of Mo, W, Ru, Rh or Ir, nor of an exchange between centres, a silylation, an addition to an oxo or a transfer of O.", "In 47 random cases with a rate, most of them small, a separate search from other random starts gave one over ten times higher in 1 (2%), by 300,000 times, and over ten times lower in 2.", "DFT refines only the potential's lowest saddle for a stage, unless that fails. "], "molecules": {"NbCl5": {"spin": "singlet", "reacting_bonds": ["Nb–Cl 2.30 Å, order 1.13"], "charges_e": ["Nb +0.74"], "dipole_D": 0.02, "symmetry_number": 6}, "SiH2": {"spin": "singlet", "dipole_D": 0.27, "symmetry_number": 2}, "Nb(SiH2Cl)Cl4": {"spin": "singlet", "reacting_bonds": ["Nb–Si 2.54 Å, order 0.92", "Si–Cl 2.09 Å, order 0.97"], "charges_e": ["Nb +0.59", "Si +0.19"], "dipole_D": 2.06, "symmetry_number": 1}}, "the_parted_bond_in_the_product": "Nb–Cl 2.86 Å, order 0.32", "reaction_enthalpy_at_298_K_kJ_mol": {"ωB97M-V": -227.8, "PW6B95-D3(BJ)": -234.7, "PBE0-D3(BJ)": -239.9, "r²SCAN-D4": -230.7, "CCSD(T)": -222.6, "range": "17.3 kJ/mol, 7% of their mean size", "signs": "agree"}, "of_which_zero_point_kJ_mol": 17.4, "reaction_entropy_at_298_K_J_mol_K": -151.3, "ωB97M-V_reaction_free_energy_at_1_bar_kJ_mol": {"100 °C": -171.1, "200 °C": -155.7, "300 °C": -140.5, "400 °C": -125.3}, "paths": [{"whole_spin": "singlet", "tries": 64, "path": "The lowest found. A lower one may exist.", "stages": [{"no_saddle_in_DFT": "On the potential the free reactants can fall together into the product with no barrier. ωB97X-D3(BJ) single points at 25 places on that approach, from +1 to -278 kJ/mol over those molecules in their lowest spins, rise by 8 kJ/mol, so there may be a barrier of up to about that, but a search from their top found no saddle of this reaction."}], "lowest_complexes_found": [{"what": "the reactants' complex", "enthalpy_over_the_free_reactants_at_298_K_kJ_mol": {"ωB97M-V": -112.0, "PW6B95-D3(BJ)": -125.4, "PBE0-D3(BJ)": -125.9, "r²SCAN-D4": -123.4, "range": "13.9 kJ/mol, 11% of their mean size", "signs": "agree"}, "entropy_at_298_K_J_mol_K": -146.1, "parting": ["Nb–Cl 2.52 Å, order 0.59"], "forming": ["Nb–Si 3.14 Å, order 0.29", "Si–Cl 2.26 Å, order 0.69"], "other_bonds_between_the_two": ["Nb–H 1.93 Å, order 0.44"], "charge_on_the_first_reactants_atoms_e": 0.07}]}], "rates": {"no_saddle": "The methods enter only by the reaction's free energy, so their agreement says nothing of the rate's error.", "°C": [100, 200, 300, 400], "log10_rate_constant_cm3_per_molecule_and_s": {"hard spheres": [-9.4, -9.3, -9.3, -9.2]}, "ωB97M-V_log10_chance_per_collision": [0.0, 0.0, 0.0, 0.0], "ωB97M-V_limited_at_300_°C_by": "the reactants' meeting, so this is only a ceiling, and the need to line up can make the real rate far lower"}, "doubts": ["A single product has to lose its energy in collisions, so at a reactor's low pressure the rate can be far lower, or the product may fall apart in another way.", "Some of these results are doubtful; see the notes after them."], "notes_on_the_results": {"doubts": ["A stage of the singlet path has no saddle in DFT, and its rate takes that stage to be no bottleneck.", "In the product an atom bridges the metal and a Si (Si–Cl 2.09 Å, order 0.97), which its formula doesn't show."]}, "run_times": ["search over shapes, conformers and spins, with the learned potential OrbMol-v2, 3 runs (3 to 9 atoms): 13 to 33 s each on 4 vCPUs (AMD EPYC, Intel Xeon).", "ωB97X-D3(BJ) relaxations and vibrations, and single points in four functionals, in PySCF, 2 runs (6 to 9 atoms): 462 to 1,123 s each on 8 vCPUs (AMD EPYC).", "ωB97X-D3(BJ) relaxations and vibrations, and single points in four functionals, in PySCF (3 atoms): 13 s on 4 vCPUs (AMD EPYC).", "search for a reaction's path, with the learned potential OrbMol-v2 (9 atoms): 142 s on 16 vCPUs (AMD EPYC).", "ωB97X-D3(BJ) single points along a path, and a saddle search from its top, in PySCF (9 atoms): 1,694 s on 8 vCPUs (AMD EPYC).", "ωB97X-D3(BJ) relaxation of a complex, its vibrations, and single points in four functionals, in PySCF (9 atoms): 856 s on 8 vCPUs (AMD EPYC).", "CCSD(T) in a triple-zeta basis, and MP2 in that and a quadruple-zeta one, in PySCF, 2 runs (6 to 9 atoms): 583 to 2,224 s each on 16 vCPUs (AMD EPYC).", "CCSD(T) in a triple-zeta basis, and MP2 in that and a quadruple-zeta one, in PySCF (3 atoms): 7 s on 4 vCPUs (AMD EPYC)."]}